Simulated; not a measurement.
{"formula": "Y2GeMoO8", "space_group": "I-4", "property": "infrared spectrum", "method": {"name": "r²SCAN, from the harmonic vibrations at Γ and the Born charges", "program": "dft", "known_error": "In our tests of r²SCAN on 200 measured infrared and Raman lines of 41 crystals, half of the frequencies were within 1.6% and nine in ten within 7%, soft ones worst, but no intensity was compared with a measurement."}, "notes": ["By symmetry, the optical modes are 6A, seen in Raman spectra alone; and 9B + 9E, seen in both Raman and infrared spectra.", "Only a few kinds of bond are examined in naming a mode's motion, so it may also stretch others.", "The lines are at their harmonic, transverse frequencies. Stability away from Γ wasn't calculated. Intensities are areas, averaged over directions and for a mole of the formula as it's written. A relative one has the largest as 100, and is null where symmetry forbids the line. Brackets give the direction of the field that is absorbed. Only the main shares of the kinetic energy are given.", "The remaining notes are on the crystal's structure and ground state.", "The gap in r²SCAN is typically 20 to 30% too narrow, by our tests."], "caution": "Some of these results are doubtful; see the notes after them.", "structure": {"cell": {"a": 5.093, "c": 11.037}, "sites": [["Y", "2a", 0, 0, 0], ["Y", "2c", 0, 0.5, 0.25], ["Ge", "2b", 0, 0, 0.5], ["Mo", "2d", 0, 0.5, 0.75], ["O", "8g", 0.1559, 0.2418, 0.8318], ["O", "8g", 0.1671, 0.7575, 0.4134]], "relaxed_in": "r²SCAN", "starting_structure": "a guess, made by putting other elements into another crystal's structure, and relaxing or resizing it with learned potentials"}, "values": {"infrared_active_lines": 18, "strongest_line_cm-1": 774, "its_intensity_km_per_mol": 2628, "total_intensity_km_per_mol": 10895, "highest_polar_longitudinal_frequency_cm-1": 885, "lines": [{"frequency_cm-1": 99, "symmetry": "B (∥ c)", "relative_intensity": 0, "raman_active": true, "kinetic_energy": "Mo 52%, O 23%, Y 20%"}, {"frequency_cm-1": 137, "symmetry": "E (⊥ c)", "relative_intensity": 13, "raman_active": true, "kinetic_energy": "O 43%, Y 25%, Mo 23%"}, {"frequency_cm-1": 175, "symmetry": "E (⊥ c)", "relative_intensity": 18, "raman_active": true, "kinetic_energy": "Y 55%, O 44%"}, {"frequency_cm-1": 202, "symmetry": "B (∥ c)", "relative_intensity": 4, "raman_active": true, "kinetic_energy": "Y 51%, Ge 39%"}, {"frequency_cm-1": 202, "symmetry": "E (⊥ c)", "relative_intensity": 20, "raman_active": true, "kinetic_energy": "Y 41%, O 33%, Mo 21%"}, {"frequency_cm-1": 221, "symmetry": "B (∥ c)", "relative_intensity": 11, "raman_active": true, "kinetic_energy": "Y 68%, O 27%"}, {"frequency_cm-1": 247, "symmetry": "E (⊥ c)", "relative_intensity": 12, "raman_active": true, "kinetic_energy": "Y 36%, Ge 34%, O 27%"}, {"frequency_cm-1": 250, "symmetry": "A", "relative_intensity": null, "raman_active": true, "kinetic_energy": "O 100%"}, {"frequency_cm-1": 275, "symmetry": "B (∥ c)", "relative_intensity": 21, "raman_active": true, "kinetic_energy": "O 65%, Y 19%"}, {"frequency_cm-1": 293, "symmetry": "A", "relative_intensity": null, "raman_active": true, "kinetic_energy": "O 100%"}, {"frequency_cm-1": 332, "symmetry": "E (⊥ c)", "relative_intensity": 14, "raman_active": true, "kinetic_energy": "O 80%"}, {"frequency_cm-1": 342, "symmetry": "A", "relative_intensity": null, "raman_active": true, "kinetic_energy": "O 100%"}, {"frequency_cm-1": 366, "symmetry": "B (∥ c)", "relative_intensity": 0, "raman_active": true, "kinetic_energy": "O 94%"}, {"frequency_cm-1": 369, "symmetry": "E (⊥ c)", "relative_intensity": 39, "raman_active": true, "kinetic_energy": "O 87%"}, {"frequency_cm-1": 445, "symmetry": "E (⊥ c)", "relative_intensity": 0, "raman_active": true, "kinetic_energy": "O 95%"}, {"frequency_cm-1": 453, "symmetry": "B (∥ c)", "relative_intensity": 18, "raman_active": true, "kinetic_energy": "O 91%"}, {"frequency_cm-1": 476, "symmetry": "B (∥ c)", "relative_intensity": 12, "raman_active": true, "kinetic_energy": "O 95%"}, {"frequency_cm-1": 519, "symmetry": "A", "relative_intensity": null, "raman_active": true, "kinetic_energy": "O 100%"}, {"frequency_cm-1": 668, "symmetry": "B (∥ c)", "relative_intensity": 26, "raman_active": true, "kinetic_energy": "O 88%", "motion": "stretches Ge–O"}, {"frequency_cm-1": 681, "symmetry": "E (⊥ c)", "relative_intensity": 82, "raman_active": true, "kinetic_energy": "O 84%", "motion": "stretches Ge–O"}, {"frequency_cm-1": 737, "symmetry": "A", "relative_intensity": null, "raman_active": true, "kinetic_energy": "O 100%", "motion": "stretches Ge–O"}, {"frequency_cm-1": 774, "symmetry": "E (⊥ c)", "relative_intensity": 100, "raman_active": true, "kinetic_energy": "O 81%, Mo 19%", "motion": "stretches Mo–O"}, {"frequency_cm-1": 801, "symmetry": "B (∥ c)", "relative_intensity": 22, "raman_active": true, "kinetic_energy": "O 82%, Mo 17%", "motion": "stretches Mo–O"}, {"frequency_cm-1": 881, "symmetry": "A", "relative_intensity": null, "raman_active": true, "kinetic_energy": "O 100%", "motion": "stretches Mo–O"}]}, "ground_state": {"method": "r²SCAN", "program": "dft", "energy_above_hull_meV_per_atom": 0, "magnetic_order": "none"}, "notes_on_the_results": {"notes": ["The second strongest line, at 681 cm⁻¹, is 82% as strong as the strongest, so a small error could make them change places.", "The Born charges, as means over directions and each element's atoms, are 4.20 for Y, 3.57 for Ge, 5.55 for Mo and −2.19 for O. A line's dipole needn't follow from the mean Born charges, since their principal values run from −3.90 to −1.07 for O."]}, "run_times": {"this_property": ["r²SCAN DFPT Γ-point phonons, permittivity and Born charges with their ground state (12 atoms, 128 k-points, further k-points of its own for the field's response): 25 s on 16 vCPUs (AMD EPYC)."]}}